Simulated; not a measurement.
{"material": "P4/nmm HfSiS(001) on I-42m Cu₂HgSiTe₄(103)", "family": "metals on semiconductors and insulators", "design": {"substrate": "Cu2HgSiTe4", "film": "HfSiS", "fit": 1}, "method": "One abrupt interface between two stoichiometric slabs in vacuum, at 0 K, with the film strained to the substrate. Indices are on the axes of each space group's standard setting. Each crystal was relaxed beforehand in r²SCAN+rVV10 in VASP. The learned potential PET-MAD ranked its faces and endings, and with D3 chose the arrangement, and but for magnetic metals and some other magnets set the film's thinning and inner displacements and each slab's far face, which DFT holds as they are. r²SCAN+rVV10 in our DFT code (PAW, 480 eV, dipole correction) relaxed up to 6 Å on each side of the interface, and the same atoms of each slab alone, for up to three pairs of endings. The values are those of the pair with the highest work of separation less the cost of its two cuts, which is the potential's less what the bare slabs gain in DFT. Band edges are those of the unstrained bulk crystals in HSE06, plus any spin–orbit shift from r²SCAN in VASP, lined up by the atoms' potentials in each slab's middle, and followed to the interface along any field there.", "check_against_measurements": {"summary": "The barriers were compared with published measurements on 249 pairs, whatever face was measured and with a pair's two barriers related by its measured gap, and were 0.45 eV off for electrons and 0.53 for holes (root mean square), with the largest misses on wide gaps. Their differences between two substrates under one metal beat predicting none, though for electrons only narrowly without the gaps of over 5 eV, but those between two metals on one substrate didn't: they were 0.44 eV off against 0.38, though 70% of those measured at 0.2 eV or more had the right sign. The works were compared with those of 62 pairs, mostly from liquid drops on ceramics or glass and then raised by 28% (the median by which the solid metals' calculated surface energies exceed their liquids' measured surface tensions), and were 0.76 J/m² too high on average, most of all on nitrides, SiC and diamond, and their differences were worse than predicting none (1.04 against 0.54 J/m²). The dipole is unchecked. Where two metals' barriers were calculated to differ by 0.65 eV or more, the measured difference was typically a third of that, so a ranking of metals is the calculation's, and may not hold in real contacts. The 25 electron barriers that were calculated at 0.6 eV or less, with 1.5 eV or more for holes, were 0.5 eV too low on average. About a fifth of the library was added after this comparison: most of its magnets, ordered alloys and semimetals, every crystal of over 24 atoms, and those with Pr, Nd or a noble gas. Eleven electron barriers with those metals, seven of them Cr's, were then 0.77 eV off, or 0.43 without Cr on BN, which was 2.2 eV too low. Three more were stopped unfinished.", "properties": {"electron barrier": {"bar": "missed, with an error in a change of substrate of 0.63 eV, against a bar of 0.40 and 1.31 for predicting no change", "least_change_taken_as_resolved": "0.65 eV"}, "hole barrier": {"bar": "missed, with an error in a change of substrate of 0.80 eV, against a bar of 0.40 and 1.71 for predicting no change", "least_change_taken_as_resolved": "0.8 eV"}}, "failed": {"a barrier's change between two metals on one substrate": "an error of 0.44 eV, against a bar of 0.40 and 0.38 for predicting no change", "work of separation": "an error in a change of 1.04 J/m², against a bar of 0.45 and 0.54 for predicting no change"}}, "known_limit": "Against measurements of liquid metals on crystals with a gap, this method's works of separation did worse than predicting no change. They are those of ideal, clean faces, and can be many times the measured ones, above all on diamond, SiC and nitrides. Our DFT code often warns that a k-mesh, which is shifted off Γ, lacks the crystal's symmetry. For 107 bulk crystals with that warning, the HSE06 gaps were within 0.1 eV of VASP's. Its effect on the slabs is untested.", "warnings": ["Spin–orbit coupling may close or invert Cu₂HgSiTe₄'s gap, which these edges don't allow for, so they may be out by a few tenths of an eV.", "Nothing tests how far the two crystals would react in time, or whether this interface could be grown. Other faces, endings or oxygen contents can give very different values."], "caution": "Some of these results are doubtful; see the notes after them.", "substrate": {"formula": "Cu2HgSiTe4", "space_group": "I-42m", "lattice_lengths_A": [6.121, 6.121, 11.793], "face": "(103)", "cells_in_the_ending": 1, "outer_planes_before_relaxing": "Cu, Te at 0.4 Å, Hg at 0.8 Å, Te at 1.3 Å", "on_the_relaxed_bare_face": "each element's outermost atom lies at a depth of 0.0 Å for Te, 0.8 Å for Cu, 1.1 Å for Hg and 2.2 Å for Si", "hse06_gap_eV": 0.69, "r2scan_rvv10_gap_without_spin_orbit_coupling_eV": 0.3, "spin_orbit_coupling_included": true, "bare_ionisation_energy_eV": 4.96, "bare_electron_affinity_eV": 4.27}, "film": {"formula": "HfSiS", "space_group": "P4/nmm", "lattice_lengths_A": [3.515, 3.515, 7.999], "face": "(001)", "cells_in_the_ending": 1, "outer_planes_before_relaxing": "S, Hf at 0.9 Å", "on_the_relaxed_bare_face": "each element's outermost atom lies at a depth of 0.0 Å for S, 1.0 Å for Hf and 3.1 Å for Si", "note": "The lattice lengths are the unstrained crystal's, and the bare levels the strained film's.", "bare_work_function_eV": 4.71}, "fit": "11 cells of HfSiS(001) on 2 of Cu₂HgSiTe₄(103), with [130] along [3-1-1], in 133.6 Å² and 244 atoms; the film is strained by +2.0% and −3.6% in the plane and +1.0% along its normal", "values": {"electron_barrier_eV": 0.46, "hole_barrier_eV": 0.24, "work_of_separation_J_per_m2": 0.3, "shortest_distance_across_A": 2.26, "interface_dipole_eV": -0.01}, "standard_errors": {"electron_barrier_eV": 0.2, "hole_barrier_eV": 0.2, "interface_dipole_eV": 0.2}, "definitions": {"electron_barrier_eV": "The substrate's conduction edge less the Fermi level.", "hole_barrier_eV": "The Fermi level less the substrate's valence edge.", "work_of_separation_J_per_m2": "The energy to part the interface into two relaxed slabs, with the film still strained.", "shortest_distance_across_A": "The shortest distance between an atom of the substrate and one of the film.", "interface_dipole_eV": "How far joining raises the film's levels against the substrate's, from where a common vacuum level puts them.", "standard_errors": "Rough allowances for tied endings, a field in a slab, charge in r²SCAN's bands or a semimetal's gap on the k-mesh. They aren't statistical, and leave out the method's own error."}, "search": ["the learned potential PET-MAD, with D3's dispersion, relaxed 32 placings of 2 pairs of endings, and has a work of separation of 0.28 J/m² for this one", "Cu₂HgSiTe₄ ends, before relaxing and in one cell of its face, in Cu, Te at 0.4 Å, Hg at 0.8 Å, Te at 1.3 Å", "HfSiS ends, before relaxing and in one cell of its face, in S, Hf at 0.9 Å"], "other_endings": ["in the same DFT with Cu₂HgSiTe₄ ending in Te, Si at 0.6 Å, CuTe at 1.3 Å, Te at 1.8 Å, which ranks 0.06 J/m² behind: electron barrier 0.55 eV, hole barrier 0.14 eV, dipole −0.23 eV and work of separation 0.24 J/m², with a bare ionisation energy of 5.09 eV for Cu₂HgSiTe₄ and S–Si nearest across (its joined cell's furthest atom, of Te, moved 0.85 Å; less sure, for charge in r²SCAN's own bands)"], "bonding": "shortest distance across 2.26 Å (S–Cu, the film's atom first); contacts within 1.17 times their covalent radii and 0.7 Å of both atoms' shortest: S–Cu 1.5 per nm² at 2.26–2.27 Å, Hf–Te 0.7 per nm² at 3.61 Å", "structure": {"cell_A": [[3.061, 10.912, 0.0], [-12.243, 0.0, 0.0], [0.0, 0.0, 53.76]], "symbols": "Te Si Te Cu Te Hg Te Cu Te Si Te Cu Te Hg Te Cu Te Si Te Cu Te Hg Te Cu Te Si Te Cu Te Hg Te Cu Te Si Te Cu Te Hg Te Cu Te Si Te Cu Te Hg Te Cu Te Si Te Cu Te Hg Te Cu Te Si Te Cu Te Hg Te Cu Te Si Te Cu Te Hg Te Cu Te Si Te Cu Te Hg Te Cu Te Si Te Cu Te Hg Te Cu Te Si Te Cu Te Hg Te Cu Te Si Te Cu Te Hg Te Cu Te Si Te Cu Te Hg Te Cu S Hf Si Si Hf S S Hf Si Si Hf S S Hf Si Si Hf S S Hf Si Si Hf S S Hf Si Si Hf S S Hf Si Si Hf S S Hf Si Si Hf S S Hf Si Si Hf S S Hf Si Si Hf S S Hf Si Si Hf S S Hf Si Si Hf S S Hf Si Si Hf S S Hf Si Si Hf S S Hf Si Si Hf S S Hf Si Si Hf S S Hf Si Si Hf S S Hf Si Si Hf S S Hf Si Si Hf S S Hf Si Si Hf S S Hf Si Si Hf S S Hf Si Si Hf S S Hf Si Si Hf S", "substrate_atoms": 112, "positions_from_the_learned_potential_A": [[-4.82, 1.28, 7.25], [-2.62, 10.26, 8.39], [-7.66, 8.1, 8.07], [-2.63, 6.19, 9.28], [-1.2, 4.15, 8.89], [-3.01, 2.07, 9.29], [-4.57, 10.51, 9.89], [-6.25, 8.55, 10.18], [-4.77, 6.49, 10.53], [-6.11, 4.39, 11.08], [-4.69, 2.37, 11.63], [-6.13, 0.27, 11.88], [-7.55, 9.26, 12.29], [-3.06, 6.98, 12.73], [-1.4, 4.72, 13.17], [-3.06, 2.82, 13.55], [-1.66, 0.69, 13.79], [-6.12, 9.56, 14.38], [-4.72, 7.52, 14.97], [-6.12, 5.39, 15.21], [-4.46, 3.48, 15.58], [-6.12, 1.22, 16.03], [-7.52, 9.88, 16.48], [-3.06, 7.97, 16.86], [-1.66, 5.84, 17.1], [-3.06, 3.8, 17.69], [-1.66, 1.75, 18.27], [-6.12, 10.54, 18.51], [-4.46, 8.63, 18.89], [-6.12, 6.37, 19.34], [-4.46, 4.11, 19.79], [-6.12, 2.2, 20.17], [-4.72, 0.08, 20.41], [-3.06, 8.95, 20.99], [-7.78, 6.9, 21.58], [-3.06, 4.78, 21.82], [-1.4, 2.87, 22.2], [-3.06, 0.61, 22.65], [-4.46, 9.26, 23.1], [-6.12, 7.35, 23.48], [-4.72, 5.23, 23.72], [-6.12, 3.19, 24.3], [-4.68, 1.18, 24.89], [-3.01, 9.95, 25.1], [-7.61, 7.97, 25.43], [-3.02, 5.74, 25.98], [-1.38, 3.48, 26.42], [-3.21, 1.68, 26.96], [-4.83, 10.41, 26.84], [-6.08, 8.25, 27.42], [-4.72, 6.26, 28.19], [-5.72, 3.93, 27.93], [-4.29, 2.36, 29.17], [-5.84, 0.26, 28.54], [-7.25, 8.71, 29.53], [-3.66, 7.57, 30.06], [-10.94, 1.28, 7.25], [-8.74, 10.26, 8.39], [-1.53, 8.1, 8.07], [-8.75, 6.19, 9.28], [-7.32, 4.15, 8.89], [-9.13, 2.07, 9.29], [1.56, 10.51, 9.89], [-0.13, 8.55, 10.18], [1.35, 6.49, 10.53], [0.01, 4.39, 11.08], [-10.81, 2.37, 11.63], [-0.01, 0.27, 11.88], [-1.43, 9.26, 12.29], [-9.18, 6.98, 12.73], [-7.52, 4.72, 13.17], [-9.18, 2.82, 13.55], [-7.78, 0.69, 13.79], [-0.0, 9.56, 14.38], [1.4, 7.52, 14.97], [0.0, 5.39, 15.21], [-10.58, 3.48, 15.58], [0.0, 1.22, 16.03], [-1.4, 9.88, 16.48], [-9.18, 7.97, 16.86], [-7.78, 5.84, 17.1], [-9.18, 3.8, 17.69], [-7.78, 1.75, 18.27], [-0.0, 10.54, 18.51], [1.66, 8.63, 18.89], [0.0, 6.37, 19.34], [-10.58, 4.11, 19.79], [0.0, 2.2, 20.17], [-10.84, 0.08, 20.41], [-9.18, 8.95, 20.99], [-1.66, 6.9, 21.58], [-9.18, 4.78, 21.82], [-7.52, 2.87, 22.2], [-9.18, 0.61, 22.65], [1.66, 9.26, 23.1], [0.0, 7.35, 23.48], [1.4, 5.23, 23.72], [0.0, 3.19, 24.3], [-10.85, 1.15, 24.87], [-9.24, 9.96, 25.18], [-1.37, 8.01, 25.52], [-9.31, 5.76, 26.09], [-7.6, 3.48, 26.35], [-9.38, 1.64, 26.92], [1.33, 10.42, 27.08], [-0.01, 8.32, 27.67], [1.37, 6.29, 28.43], [0.54, 3.89, 27.99], [-10.25, 2.31, 29.22], [-11.78, 0.14, 28.71], [-1.51, 8.83, 29.6], [-9.23, 7.24, 30.07], [1.16, 6.79, 46.51], [-8.72, 7.29, 45.52], [-9.69, 5.8, 43.41], [2.13, 8.28, 43.39], [1.16, 6.79, 41.27], [-8.71, 7.28, 40.36], [1.16, 6.79, 38.41], [-8.71, 7.28, 37.5], [-9.69, 5.79, 35.38], [2.14, 8.27, 35.36], [1.13, 6.77, 33.26], [-8.77, 7.24, 32.28], [-1.62, 8.78, 46.51], [0.74, 9.27, 45.52], [-0.23, 7.78, 43.41], [-0.65, 10.26, 43.39], [-1.62, 8.77, 41.27], [0.75, 9.27, 40.36], [-1.62, 8.77, 38.41], [0.75, 9.27, 37.5], [-0.23, 7.78, 35.38], [-0.64, 10.26, 35.35], [-1.59, 8.77, 33.22], [0.8, 9.28, 32.27], [-2.74, 0.84, 46.51], [-0.37, 1.33, 45.52], [1.72, 10.76, 43.41], [-1.76, 2.33, 43.39], [-2.73, 0.83, 41.27], [-0.37, 1.33, 40.36], [-2.73, 0.83, 38.41], [-0.37, 1.33, 37.5], [1.72, 10.76, 35.39], [-1.76, 2.32, 35.36], [-2.73, 0.84, 33.25], [-0.38, 1.33, 32.24], [-0.79, 3.82, 46.51], [-10.67, 4.31, 45.52], [0.61, 2.82, 43.41], [0.19, 5.3, 43.39], [-0.78, 3.81, 41.27], [-10.66, 4.31, 40.36], [-0.78, 3.81, 38.41], [-10.66, 4.31, 37.5], [0.61, 2.82, 35.38], [0.19, 5.3, 35.37], [-0.78, 3.81, 33.25], [-10.66, 4.32, 32.26], [-6.35, 7.78, 46.51], [-3.99, 8.28, 45.52], [-4.96, 6.79, 43.41], [-5.38, 9.27, 43.39], [-6.35, 7.78, 41.27], [-3.98, 8.27, 40.36], [-6.35, 7.78, 38.41], [-3.98, 8.27, 37.5], [-4.96, 6.79, 35.36], [-5.37, 9.26, 35.34], [-6.36, 7.77, 33.23], [-4.0, 8.24, 32.2], [-4.41, 10.76, 46.51], [-5.1, 0.34, 45.52], [-3.01, 9.76, 43.41], [-6.49, 1.33, 43.39], [-4.4, 10.75, 41.27], [-5.1, 0.34, 40.36], [-4.4, 10.75, 38.41], [-5.1, 0.34, 37.5], [-3.01, 9.76, 35.36], [-6.49, 1.33, 35.36], [-4.4, 10.79, 33.25], [-5.1, 0.34, 32.26], [-5.52, 2.82, 46.51], [-3.15, 3.32, 45.52], [-4.12, 1.83, 43.41], [-4.54, 4.31, 43.39], [-5.51, 2.82, 41.27], [-3.15, 3.31, 40.36], [-5.51, 2.82, 38.41], [-3.15, 3.31, 37.5], [-4.12, 1.83, 35.38], [-4.54, 4.31, 35.36], [-5.51, 2.82, 33.24], [-3.13, 3.33, 32.29], [-3.57, 5.8, 46.51], [-1.2, 6.3, 45.52], [-2.18, 4.8, 43.41], [-2.6, 7.29, 43.39], [-3.57, 5.79, 41.27], [-1.2, 6.29, 40.36], [-3.57, 5.79, 38.41], [-1.2, 6.29, 37.5], [-2.18, 4.8, 35.38], [-2.59, 7.28, 35.34], [-3.57, 5.77, 33.24], [-1.21, 6.26, 32.25], [-9.14, 9.77, 46.51], [-6.77, 10.26, 45.52], [-7.74, 8.77, 43.41], [-11.22, 0.34, 43.39], [-9.13, 9.76, 41.27], [-6.77, 10.26, 40.36], [-9.13, 9.76, 38.41], [-6.77, 10.26, 37.5], [-7.74, 8.77, 35.37], [-11.22, 0.35, 35.37], [-9.13, 9.79, 33.27], [-6.76, 10.3, 32.32], [-10.25, 1.83, 46.51], [-7.88, 2.33, 45.52], [-8.85, 0.84, 43.41], [-9.27, 3.32, 43.39], [-10.24, 1.83, 41.27], [-7.88, 2.32, 40.36], [-10.24, 1.83, 38.41], [-7.88, 2.32, 37.5], [-8.85, 0.84, 35.38], [-9.27, 3.31, 35.36], [-10.24, 1.84, 33.23], [-7.86, 2.32, 32.24], [-8.3, 4.81, 46.51], [-5.94, 5.3, 45.52], [-6.91, 3.81, 43.41], [-7.33, 6.29, 43.39], [-8.3, 4.8, 41.27], [-5.93, 5.3, 40.36], [-8.3, 4.8, 38.41], [-5.93, 5.3, 37.5], [-6.9, 3.81, 35.38], [-7.33, 6.29, 35.35], [-8.3, 4.77, 33.25], [-5.94, 5.3, 32.22]], "relaxed_positions_A": [[-4.82, 1.28, 7.25], [-2.62, 10.26, 8.39], [-7.66, 8.1, 8.07], [-2.63, 6.19, 9.28], [-1.2, 4.15, 8.89], [-3.01, 2.07, 9.29], [-4.57, 10.51, 9.89], [-6.25, 8.55, 10.18], [-4.77, 6.49, 10.53], [-6.11, 4.39, 11.08], [-4.69, 2.37, 11.63], [-6.13, 0.27, 11.88], [-7.55, 9.26, 12.29], [-3.06, 6.98, 12.73], [-1.4, 4.72, 13.17], [-3.06, 2.82, 13.55], [-1.66, 0.69, 13.79], [-6.12, 9.56, 14.38], [-4.72, 7.52, 14.97], [-6.12, 5.39, 15.21], [-4.46, 3.48, 15.58], [-6.12, 1.22, 16.03], [-7.52, 9.88, 16.48], [-3.06, 7.97, 16.86], [-1.66, 5.84, 17.1], [-3.06, 3.8, 17.69], [-1.66, 1.75, 18.27], [-6.12, 10.54, 18.51], [-4.46, 8.63, 18.89], [-6.12, 6.37, 19.34], [-4.46, 4.11, 19.79], [-6.12, 2.2, 20.17], [-4.72, 0.08, 20.41], [-3.06, 8.95, 20.99], [-7.78, 6.9, 21.58], [-3.06, 4.78, 21.82], [-1.4, 2.87, 22.2], [-3.06, 0.61, 22.65], [-4.46, 9.26, 23.1], [-6.12, 7.35, 23.48], [-4.72, 5.23, 23.72], [-6.12, 3.19, 24.3], [-4.67, 1.17, 24.89], [-3.01, 9.95, 25.09], [-7.62, 7.97, 25.43], [-3.01, 5.73, 25.96], [-1.38, 3.47, 26.44], [-3.18, 1.66, 26.93], [-4.83, 10.4, 26.82], [-6.08, 8.25, 27.4], [-4.7, 6.25, 28.19], [-5.71, 3.97, 27.94], [-4.31, 2.33, 29.12], [-5.87, 0.24, 28.52], [-7.24, 8.69, 29.53], [-3.64, 7.6, 30.04], [-10.94, 1.28, 7.25], [-8.74, 10.26, 8.39], [-1.53, 8.1, 8.07], [-8.75, 6.19, 9.28], [-7.32, 4.15, 8.89], [-9.13, 2.07, 9.29], [1.56, 10.51, 9.89], [-0.13, 8.55, 10.18], [1.35, 6.49, 10.53], [0.01, 4.39, 11.08], [-10.81, 2.37, 11.63], [-0.01, 0.27, 11.88], [-1.43, 9.26, 12.29], [-9.18, 6.98, 12.73], [-7.52, 4.72, 13.17], [-9.18, 2.82, 13.55], [-7.78, 0.69, 13.79], [0.0, 9.56, 14.38], [1.4, 7.52, 14.97], [0.0, 5.39, 15.21], [-10.58, 3.48, 15.58], [0.0, 1.22, 16.03], [-1.4, 9.88, 16.48], [-9.18, 7.97, 16.86], [-7.78, 5.84, 17.1], [-9.18, 3.8, 17.69], [-7.78, 1.75, 18.27], [0.0, 10.54, 18.51], [1.66, 8.63, 18.89], [0.0, 6.37, 19.34], [-10.58, 4.11, 19.79], [0.0, 2.2, 20.17], [-10.84, 0.08, 20.41], [-9.18, 8.95, 20.99], [-1.66, 6.9, 21.58], [-9.18, 4.78, 21.82], [-7.52, 2.87, 22.2], [-9.18, 0.61, 22.65], [1.66, 9.26, 23.1], [0.0, 7.35, 23.48], [1.4, 5.23, 23.72], [0.0, 3.19, 24.3], [-10.84, 1.15, 24.88], [-9.22, 9.96, 25.16], [-1.38, 8.01, 25.51], [-9.29, 5.74, 26.06], [-7.59, 3.47, 26.38], [-9.36, 1.64, 26.92], [1.34, 10.41, 27.05], [-0.02, 8.31, 27.66], [1.38, 6.27, 28.41], [0.51, 3.91, 28.03], [-10.29, 2.28, 29.2], [-11.81, 0.11, 28.69], [-1.49, 8.84, 29.6], [-9.22, 7.22, 30.04], [1.16, 6.8, 46.54], [-8.71, 7.29, 45.55], [-9.69, 5.8, 43.44], [2.14, 8.28, 43.43], [1.17, 6.79, 41.3], [-8.71, 7.29, 40.4], [1.17, 6.79, 38.44], [-8.71, 7.28, 37.53], [-9.69, 5.79, 35.39], [2.14, 8.28, 35.38], [1.15, 6.78, 33.26], [-8.77, 7.24, 32.26], [-1.62, 8.78, 46.54], [0.75, 9.27, 45.55], [-0.23, 7.78, 43.44], [-0.65, 10.27, 43.43], [-1.62, 8.77, 41.3], [0.75, 9.27, 40.4], [-1.62, 8.77, 38.44], [0.75, 9.27, 37.53], [-0.23, 7.78, 35.39], [-0.64, 10.26, 35.37], [-1.6, 8.77, 33.21], [0.81, 9.28, 32.26], [-2.73, 0.84, 46.54], [-0.37, 1.34, 45.55], [1.72, 10.76, 43.44], [-1.76, 2.33, 43.43], [-2.73, 0.84, 41.3], [-0.36, 1.33, 40.4], [-2.73, 0.84, 38.44], [-0.36, 1.33, 37.53], [1.72, 10.76, 35.4], [-1.75, 2.33, 35.38], [-2.72, 0.84, 33.25], [-0.38, 1.33, 32.23], [-0.79, 3.82, 46.54], [-10.66, 4.31, 45.55], [0.61, 2.82, 43.44], [0.19, 5.31, 43.43], [-0.78, 3.81, 41.3], [-10.66, 4.31, 40.4], [-0.78, 3.81, 38.44], [-10.66, 4.31, 37.53], [0.61, 2.82, 35.39], [0.19, 5.3, 35.38], [-0.78, 3.82, 33.26], [-10.66, 4.33, 32.24], [-6.35, 7.79, 46.54], [-3.98, 8.28, 45.55], [-4.96, 6.79, 43.44], [-5.38, 9.27, 43.43], [-6.35, 7.78, 41.3], [-3.98, 8.28, 40.4], [-6.35, 7.78, 38.44], [-3.98, 8.28, 37.53], [-4.96, 6.79, 35.38], [-5.37, 9.27, 35.36], [-6.35, 7.77, 33.24], [-4.0, 8.23, 32.18], [-4.4, 10.76, 46.54], [-5.1, 0.35, 45.55], [-3.01, 9.77, 43.44], [-6.49, 1.34, 43.43], [-4.4, 10.76, 41.3], [-5.09, 0.34, 40.4], [-4.4, 10.76, 38.44], [-5.09, 0.34, 37.53], [-3.0, 9.76, 35.37], [-6.48, 1.33, 35.37], [-4.4, 10.79, 33.25], [-5.1, 0.34, 32.25], [-5.52, 2.83, 46.54], [-3.15, 3.32, 45.55], [-4.12, 1.83, 43.44], [-4.54, 4.31, 43.43], [-5.51, 2.82, 41.3], [-3.15, 3.32, 40.4], [-5.51, 2.82, 38.44], [-3.15, 3.32, 37.53], [-4.12, 1.83, 35.39], [-4.54, 4.31, 35.37], [-5.5, 2.82, 33.25], [-3.13, 3.34, 32.27], [-3.57, 5.8, 46.54], [-1.2, 6.3, 45.55], [-2.17, 4.81, 43.44], [-2.59, 7.29, 43.43], [-3.56, 5.8, 41.3], [-1.2, 6.29, 40.4], [-3.56, 5.8, 38.44], [-1.2, 6.29, 37.53], [-2.17, 4.81, 35.39], [-2.59, 7.29, 35.36], [-3.56, 5.78, 33.24], [-1.2, 6.26, 32.23], [-9.13, 9.77, 46.54], [-6.77, 10.27, 45.55], [-7.74, 8.78, 43.44], [-11.22, 0.34, 43.43], [-9.13, 9.76, 41.3], [-6.76, 10.26, 40.4], [-9.13, 9.76, 38.44], [-6.76, 10.26, 37.53], [-7.74, 8.77, 35.39], [-11.21, 0.35, 35.38], [-9.13, 9.8, 33.28], [-6.76, 10.31, 32.31], [-10.25, 1.84, 46.54], [-7.88, 2.33, 45.55], [-8.85, 0.84, 43.44], [-9.27, 3.32, 43.43], [-10.24, 1.83, 41.3], [-7.88, 2.33, 40.4], [-10.24, 1.83, 38.44], [-7.88, 2.32, 37.53], [-8.85, 0.84, 35.39], [-9.27, 3.32, 35.37], [-10.24, 1.84, 33.23], [-7.85, 2.33, 32.23], [-8.3, 4.81, 46.54], [-5.93, 5.31, 45.55], [-6.9, 3.82, 43.44], [-7.32, 6.3, 43.43], [-8.29, 4.8, 41.3], [-5.93, 5.3, 40.4], [-8.29, 4.8, 38.44], [-5.93, 5.3, 37.53], [-6.9, 3.81, 35.39], [-7.32, 6.29, 35.36], [-8.3, 4.78, 33.25], [-5.94, 5.3, 32.21]], "largest_force_eV_per_A": 0.038}, "notes_on_the_results": {"warnings": ["The Fermi level has reached r²SCAN's own valence band, whose carriers hold it back, so the barriers are less sure. The edges are read just behind the relaxed atoms.", "HfSiS has few states at its Fermi level, which its faces, strain or doping can therefore move, and it's calculated without spin–orbit coupling.", "Alone, the slab of Cu₂HgSiTe₄ has rearranged, moving an atom of Cu by 1.2 Å. Its bare levels are that slab's, and the work is measured against it."]}, "run_times": ["structure search with the learned potential PET-MAD and D3 (244 atoms): 452 s on 16 vCPUs (AMD EPYC).", "r²SCAN+rVV10 potentials and edges of a bulk crystal in our DFT code (8 atoms): 10 s on 16 vCPUs (AMD EPYC).", "HSE06 band edges of a bulk crystal in our DFT code (8 atoms): 24 s on 16 vCPUs (AMD EPYC).", "r²SCAN+rVV10 relaxation of a slab in our DFT code, 5 runs (112 to 244 atoms): 72 to 1,785 s each on 16 vCPUs (AMD EPYC).", "r²SCAN+rVV10 single point of a slab in our DFT code, 2 runs (244 atoms): 824 to 1,307 s each on 60 vCPUs (AMD EPYC, Intel Xeon).", "r²SCAN+rVV10 single point of a slab in our DFT code, 3 runs (112 to 132 atoms): 119 to 387 s each on 16 vCPUs (AMD EPYC)."]}